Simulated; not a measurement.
{"formula": "SrCaMgBi2", "space_group": "Cmc2_1", "property": "band gap", "method": {"name": "HSE06, without phonons or spin–orbit coupling, but for the values that name the coupling", "program": "dft", "known_error": "In our tests on 56 compounds of Tl, Pb or Bi, HSE06 without spin–orbit coupling missed the measured gap by 0.5 eV on average, and was usually too wide."}, "notes": ["The change that spin–orbit coupling makes to the gap is from HSE06 made self-consistent with it.", "The gap with the coupling is the one to compare with measurement.", "In our tests on 16 gaps under 4 eV, HSE06 with the coupling was 0.2 eV narrower than measured on average, and it can be 1 eV narrower in an ionic crystal.", "Coordinates of k are in the reciprocal axes of the conventional cell.", "The remaining notes are on the crystal's structure and ground state.", "The ground state's two gaps alone don't show whether spin–orbit coupling has inverted the bands."], "caution": "Some of these results are doubtful; see the notes after them.", "values": {"band_gap_eV": 0.64, "gap_type": "indirect", "valence_top_at": "Γ", "conduction_bottom_at": "zone-boundary point k = (0, 1, 0)", "least_direct_gap_eV": 0.87, "least_direct_gap_at": "Γ", "band_gap_with_spin_orbit_eV": 0.15, "least_direct_gap_with_spin_orbit_eV": 0.41}, "structure": {"cell": {"a": 4.798, "b": 18.331, "c": 7.412}, "sites": [["Sr", "4a", 0, 0.1978, 0], ["Ca", "4a", 0, 0.02, 0.2968], ["Mg", "4a", 0, 0.4035, 0.1245], ["Bi", "4a", 0, 0.1715, 0.5179], ["Bi", "4a", 0, 0.4371, 0.517]], "relaxed_in": "r²SCAN+rVV10", "starting_structure": "a guess, made by putting other elements into another crystal's structure, and relaxing or resizing it with learned potentials"}, "ground_state": {"method": "r²SCAN+rVV10", "program": "dft", "energy_above_hull_meV_per_atom": 0, "band_gap_eV": 0.52, "band_gap_with_spin_orbit_eV": 0.09, "magnetic_order": "none"}, "notes_on_the_results": {"notes": ["In so narrow a gap the coupling may have inverted the bands, which this calculation doesn't check."]}, "run_times": {"this_property": ["HSE06 single point with band energies, 2 runs (10 atoms, bands at 2 k-points): 35 s (36 k-points) and 42 s (48 k-points) on 16 vCPUs (AMD EPYC).", "HSE06+SOC single point with band energies, 2 runs (10 atoms, 36 k-points): 3.6 min (bands at 1 k-point) and 3.9 min (bands at 4 k-points) on 32 vCPUs (AMD EPYC).", "Together these used 4.4 vCPU-hours."]}}